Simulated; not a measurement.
{"material": "Cmcm Nb₂B₃(010) on Pmc2₁ AlGaN₂(010) [wurtzite (10-10)]", "family": "metals on semiconductors and insulators", "design": {"substrate": "AlGaN2", "film": "Nb2B3", "fit": 1}, "method": "One abrupt interface between two stoichiometric slabs in vacuum, at 0 K, with the film strained to the substrate. Indices are on the axes of each space group's standard setting. Each crystal was relaxed beforehand in r²SCAN+rVV10 in VASP. The learned potential PET-MAD ranked its faces and endings, and with D3 chose the arrangement, and but for magnetic metals and some other magnets set the film's thinning and inner displacements and each slab's far face, which DFT holds as they are. r²SCAN+rVV10 in our DFT code (PAW, 480 eV, dipole correction) relaxed up to 6 Å on each side of the interface, and the same atoms of each slab alone, for up to three pairs of endings. The values are those of the pair with the highest work of separation less the cost of its two cuts, which is the potential's less what the bare slabs gain in DFT. Band edges are those of the unstrained bulk crystals in HSE06, plus any spin–orbit shift from r²SCAN in VASP, lined up by the atoms' potentials in each slab's middle, and followed to the interface along any field there.", "check_against_measurements": {"summary": "The barriers were compared with published measurements on 249 pairs, whatever face was measured and with a pair's two barriers related by its measured gap, and were 0.45 eV off for electrons and 0.53 for holes (root mean square), with the largest misses on wide gaps. Their differences between two substrates under one metal beat predicting none, though for electrons only narrowly without the gaps of over 5 eV, but those between two metals on one substrate didn't: they were 0.44 eV off against 0.38, though 70% of those measured at 0.2 eV or more had the right sign. The works were compared with those of 62 pairs, mostly from liquid drops on ceramics or glass and then raised by 28% (the median by which the solid metals' calculated surface energies exceed their liquids' measured surface tensions), and were 0.76 J/m² too high on average, most of all on nitrides, SiC and diamond, and their differences were worse than predicting none (1.04 against 0.54 J/m²). The dipole is unchecked. Where two metals' barriers were calculated to differ by 0.65 eV or more, the measured difference was typically a third of that, so a ranking of metals is the calculation's, and may not hold in real contacts. The 25 electron barriers that were calculated at 0.6 eV or less, with 1.5 eV or more for holes, were 0.5 eV too low on average. About a fifth of the library was added after this comparison: most of its magnets, ordered alloys and semimetals, every crystal of over 24 atoms, and those with Pr, Nd or a noble gas. Eleven electron barriers with those metals, seven of them Cr's, were then 0.77 eV off, or 0.43 without Cr on BN, which was 2.2 eV too low. Three more were stopped unfinished.", "properties": {"electron barrier": {"bar": "missed, with an error in a change of substrate of 0.63 eV, against a bar of 0.40 and 1.31 for predicting no change", "least_change_taken_as_resolved": "0.65 eV"}, "hole barrier": {"bar": "missed, with an error in a change of substrate of 0.80 eV, against a bar of 0.40 and 1.71 for predicting no change", "least_change_taken_as_resolved": "0.8 eV"}}, "failed": {"a barrier's change between two metals on one substrate": "an error of 0.44 eV, against a bar of 0.40 and 0.38 for predicting no change", "work of separation": "an error in a change of 1.04 J/m², against a bar of 0.45 and 0.54 for predicting no change"}}, "known_limit": "Against measurements of liquid metals on crystals with a gap, this method's works of separation did worse than predicting no change. They are those of ideal, clean faces, and can be many times the measured ones, above all on diamond, SiC and nitrides.", "warnings": ["Under this face, AlGaN₂'s ordered cell has planes with unlike shares of Ga and Al, where a random alloy's are alike. So its bare levels and the values belong to this ordering and ending, and needn't be the alloy's.", "AlGaN₂ is a small ordered cell, which stands for a crystal whose mixed atoms are usually disordered. Its gap and band edges may differ from a random one's by a few tenths of an eV.", "Nothing tests how far the two crystals would react in time, or whether this interface could be grown. Other faces, endings or oxygen contents can give very different values."], "substrate": {"formula": "AlGaN2", "space_group": "Pmc2_1", "lattice_lengths_A": [3.141, 5.435, 5.088], "face": "(010)", "cells_in_the_ending": 1, "outer_planes_before_relaxing": "GaN, AlN at 0.9 Å, AlN at 2.7 Å", "on_the_relaxed_bare_face": "each element's outermost atom lies at a depth of 0.0 Å for N, 0.2 Å for Ga and 0.8 Å for Al", "hse06_gap_eV": 4.39, "r2scan_rvv10_gap_without_spin_orbit_coupling_eV": 3.55, "spin_orbit_coupling_included": true, "bare_ionisation_energy_eV": 6.84, "bare_electron_affinity_eV": 2.45}, "film": {"formula": "Nb2B3", "space_group": "Cmcm", "lattice_lengths_A": [3.302, 19.476, 3.123], "face": "(010)", "cells_in_the_ending": 1, "outer_planes_before_relaxing": "Nb, B at 0.7 Å, B at 1.7 Å, Nb at 2.6 Å", "on_the_relaxed_bare_face": "each element's outermost atom lies at a depth of 0.0 Å for Nb and 0.7 Å for B", "note": "The lattice lengths are the unstrained crystal's, and the bare levels the strained film's.", "bare_work_function_eV": 4.05}, "fit": "3 cells of Nb₂B₃(010) on 2 of AlGaN₂(010), with [001] along [100], in 32.0 Å² and 124 atoms; the film is strained by +2.7% and +0.6% in the plane and −0.7% along its normal", "values": {"electron_barrier_eV": 1.41, "hole_barrier_eV": 2.98, "work_of_separation_J_per_m2": 2.71, "shortest_distance_across_A": 2.44, "interface_dipole_eV": 0.19}, "standard_errors": {}, "definitions": {"electron_barrier_eV": "The substrate's conduction edge less the Fermi level.", "hole_barrier_eV": "The Fermi level less the substrate's valence edge.", "work_of_separation_J_per_m2": "The energy to part the interface into two relaxed slabs, with the film still strained.", "shortest_distance_across_A": "The shortest distance between an atom of the substrate and one of the film.", "interface_dipole_eV": "How far joining raises the film's levels against the substrate's, from where a common vacuum level puts them."}, "search": ["the learned potential PET-MAD, with D3's dispersion, relaxed 32 placings, and has a work of separation of 3.09 J/m² for this one", "AlGaN₂ ends, before relaxing and in one cell of its face, in GaN, AlN at 0.9 Å, AlN at 2.7 Å", "Nb₂B₃ ends, before relaxing and in one cell of its face, in Nb, B at 0.7 Å, B at 1.7 Å, Nb at 2.6 Å", "AlGaN₂'s indices are on its ordered cell's axes, and its (010) is the (10-10) face of its parent wurtzite"], "other_endings": [], "bonding": "shortest distance across 2.44 Å (Nb–N, the film's atom first); contacts within 1.17 times their covalent radii and 0.7 Å of both atoms' shortest: Nb–N 12.5 per nm² at 2.44–2.51 Å, Nb–Ga 12.5 per nm² at 2.69–2.90 Å, Nb–Al 6.3 per nm² at 2.86–2.94 Å", "structure": {"cell_A": [[3.141, 0.0, 0.0], [0.0, 10.175, 0.0], [0.0, 0.0, 53.76]], "symbols": "Ga N Al N N Al N Ga Ga N Al N N Al N Ga Ga N Al N N Al N Ga Ga N Al N N Al N Ga Ga N Al N N Al N Ga Ga N Al N N Al N Ga Ga N Al N N Al N Ga Ga N Al N N Al N Ga Nb B B Nb B B Nb B B Nb Nb B B Nb B B Nb B B Nb Nb B B Nb B B Nb B B Nb Nb B B Nb B B Nb B B Nb Nb B B Nb B B Nb B B Nb Nb B B Nb B B Nb B B Nb", "substrate_atoms": 64, "positions_from_the_learned_potential_A": [[3.14, 0.17, 7.53], [0.0, 1.96, 7.32], [1.57, 2.53, 8.08], [1.57, 4.42, 8.19], [1.57, 1.89, 9.92], [1.57, 0.01, 10.01], [3.14, 4.5, 10.83], [3.14, 2.53, 10.85], [0.0, 0.0, 12.69], [0.0, 1.96, 12.72], [1.57, 2.54, 13.59], [1.57, 4.43, 13.63], [1.57, 1.89, 15.36], [1.57, 0.0, 15.4], [0.0, 4.51, 16.27], [0.0, 2.55, 16.3], [0.0, 0.0, 18.13], [0.0, 1.96, 18.16], [1.57, 2.54, 19.03], [1.57, 4.43, 19.07], [1.57, 1.89, 20.79], [1.57, 0.0, 20.83], [0.0, 4.51, 21.7], [0.0, 2.55, 21.73], [3.14, 0.01, 23.55], [0.0, 1.96, 23.61], [1.57, 2.53, 24.46], [1.57, 4.41, 24.45], [1.57, 1.9, 26.29], [1.57, 10.16, 26.31], [3.14, 4.68, 27.13], [0.0, 2.68, 27.18], [3.14, 5.26, 7.53], [0.0, 7.05, 7.32], [1.57, 7.62, 8.08], [1.57, 9.51, 8.19], [1.57, 6.98, 9.92], [1.57, 5.1, 10.01], [3.14, 9.59, 10.83], [3.14, 7.62, 10.85], [0.0, 5.09, 12.69], [0.0, 7.05, 12.72], [1.57, 7.63, 13.59], [1.57, 9.52, 13.63], [1.57, 6.98, 15.36], [1.57, 5.09, 15.4], [0.0, 9.6, 16.27], [0.0, 7.63, 16.3], [0.0, 5.09, 18.13], [0.0, 7.05, 18.16], [1.57, 7.63, 19.03], [1.57, 9.52, 19.07], [1.57, 6.98, 20.79], [1.57, 5.09, 20.83], [0.0, 9.6, 21.7], [0.0, 7.63, 21.73], [3.14, 5.09, 23.52], [0.0, 7.06, 23.6], [1.57, 7.68, 24.43], [1.57, 9.56, 24.53], [1.57, 6.98, 26.17], [1.57, 5.13, 26.13], [3.14, 9.42, 27.21], [3.14, 7.46, 27.16], [3.14, 7.15, 46.44], [1.57, 5.45, 45.76], [3.14, 5.45, 44.83], [1.57, 7.14, 43.92], [3.14, 5.45, 43.04], [1.57, 5.45, 42.15], [3.14, 7.15, 41.29], [1.57, 5.45, 40.38], [3.14, 5.45, 39.42], [1.57, 7.15, 38.71], [3.14, 5.45, 36.86], [1.57, 7.15, 36.15], [3.14, 7.15, 35.19], [1.57, 5.45, 34.28], [3.14, 7.14, 33.39], [1.57, 7.14, 32.46], [3.14, 8.8, 31.62], [1.57, 7.14, 30.53], [3.14, 7.14, 29.62], [1.57, 9.09, 28.99], [3.14, 3.75, 46.44], [1.57, 2.06, 45.76], [3.14, 2.06, 44.83], [1.57, 3.75, 43.92], [3.14, 2.06, 43.04], [1.57, 2.06, 42.15], [3.14, 3.75, 41.29], [1.57, 2.06, 40.38], [3.14, 2.06, 39.42], [1.57, 3.76, 38.71], [3.14, 2.06, 36.86], [1.57, 3.76, 36.15], [3.14, 3.76, 35.19], [1.57, 2.06, 34.28], [3.14, 3.78, 33.42], [1.57, 3.79, 32.55], [3.14, 5.49, 31.61], [1.57, 3.77, 30.78], [3.14, 3.74, 29.92], [1.57, 5.22, 28.94], [3.14, 0.36, 46.44], [1.57, 8.84, 45.76], [3.14, 8.84, 44.83], [1.57, 0.36, 43.92], [3.14, 8.84, 43.04], [1.57, 8.84, 42.15], [3.14, 0.36, 41.29], [1.57, 8.84, 40.38], [3.14, 8.84, 39.42], [1.57, 0.36, 38.71], [3.14, 8.84, 36.86], [1.57, 0.36, 36.15], [3.14, 0.36, 35.19], [1.57, 8.84, 34.28], [3.14, 0.34, 33.43], [1.57, 0.33, 32.56], [3.14, 2.07, 31.7], [1.57, 0.34, 30.82], [3.14, 0.38, 29.95], [1.57, 2.03, 29.22]], "relaxed_positions_A": [[3.14, 0.17, 7.53], [0.0, 1.96, 7.32], [1.57, 2.53, 8.08], [1.57, 4.42, 8.19], [1.57, 1.89, 9.92], [1.57, 0.01, 10.01], [3.14, 4.5, 10.83], [3.14, 2.53, 10.85], [0.0, 0.0, 12.69], [0.0, 1.96, 12.72], [1.57, 2.54, 13.59], [1.57, 4.43, 13.63], [1.57, 1.89, 15.36], [1.57, 0.0, 15.4], [0.0, 4.51, 16.27], [0.0, 2.55, 16.3], [0.0, 0.0, 18.13], [0.0, 1.96, 18.16], [1.57, 2.54, 19.03], [1.57, 4.43, 19.07], [1.57, 1.89, 20.79], [1.57, 0.0, 20.83], [0.0, 4.51, 21.7], [0.0, 2.55, 21.73], [3.14, 0.01, 23.58], [-0.0, 1.96, 23.59], [1.57, 2.52, 24.48], [1.57, 4.41, 24.45], [1.57, 1.89, 26.28], [1.57, 10.15, 26.36], [3.14, 4.69, 27.14], [-0.0, 2.71, 27.22], [3.14, 5.26, 7.53], [0.0, 7.05, 7.32], [1.57, 7.62, 8.08], [1.57, 9.51, 8.19], [1.57, 6.98, 9.92], [1.57, 5.1, 10.01], [3.14, 9.59, 10.83], [3.14, 7.62, 10.85], [0.0, 5.09, 12.69], [0.0, 7.05, 12.72], [1.57, 7.63, 13.59], [1.57, 9.52, 13.63], [1.57, 6.98, 15.36], [1.57, 5.09, 15.4], [0.0, 9.6, 16.27], [0.0, 7.63, 16.3], [0.0, 5.09, 18.13], [0.0, 7.05, 18.16], [1.57, 7.63, 19.03], [1.57, 9.52, 19.07], [1.57, 6.98, 20.79], [1.57, 5.09, 20.83], [0.0, 9.6, 21.7], [0.0, 7.63, 21.73], [3.14, 5.09, 23.54], [-0.0, 7.06, 23.57], [1.57, 7.67, 24.42], [1.57, 9.56, 24.54], [1.57, 6.97, 26.13], [1.57, 5.13, 26.16], [3.14, 9.42, 27.23], [3.14, 7.45, 27.17], [3.14, 7.1, 46.52], [1.57, 5.4, 45.84], [3.14, 5.4, 44.9], [1.57, 7.09, 44.0], [3.14, 5.4, 43.12], [1.57, 5.4, 42.23], [3.14, 7.1, 41.37], [1.57, 5.4, 40.46], [3.14, 5.4, 39.49], [1.57, 7.1, 38.78], [3.14, 5.4, 36.94], [1.57, 7.1, 36.23], [3.14, 7.1, 35.26], [1.57, 5.4, 34.35], [3.14, 7.09, 33.45], [1.57, 7.09, 32.54], [3.14, 8.76, 31.71], [1.57, 7.09, 30.6], [3.14, 7.09, 29.71], [1.57, 8.98, 29.06], [3.14, 3.7, 46.52], [1.57, 2.0, 45.84], [3.14, 2.01, 44.9], [1.57, 3.7, 44.0], [3.14, 2.01, 43.12], [1.57, 2.01, 42.23], [3.14, 3.7, 41.37], [1.57, 2.01, 40.46], [3.14, 2.01, 39.49], [1.57, 3.71, 38.78], [3.14, 2.01, 36.94], [1.57, 3.7, 36.23], [3.14, 3.7, 35.26], [1.57, 2.01, 34.35], [3.14, 3.73, 33.48], [1.57, 3.73, 32.61], [3.14, 5.43, 31.7], [1.57, 3.72, 30.81], [3.14, 3.7, 29.96], [1.57, 5.22, 29.01], [3.14, 0.31, 46.52], [1.57, 8.79, 45.84], [3.14, 8.79, 44.9], [1.57, 0.31, 44.0], [3.14, 8.79, 43.12], [1.57, 8.79, 42.23], [3.14, 0.31, 41.37], [1.57, 8.79, 40.46], [3.14, 8.79, 39.49], [1.57, 0.31, 38.78], [3.14, 8.79, 36.94], [1.57, 0.31, 36.23], [3.14, 0.31, 35.26], [1.57, 8.79, 34.35], [3.14, 0.29, 33.48], [1.57, 0.29, 32.62], [3.14, 2.01, 31.76], [1.57, 0.3, 30.84], [3.14, 0.32, 29.97], [1.57, 1.97, 29.27]], "largest_force_eV_per_A": 0.068}, "run_times": ["structure search with the learned potential PET-MAD and D3 (124 atoms): 235 s on 16 vCPUs (AMD EPYC).", "r²SCAN+rVV10 potentials and edges of a bulk crystal in our DFT code (8 atoms): 5 s on 16 vCPUs (AMD EPYC).", "HSE06 band edges of a bulk crystal in our DFT code (8 atoms): 7 s on 16 vCPUs (AMD EPYC).", "r²SCAN+rVV10 relaxation of a slab in our DFT code, 3 runs (60 to 124 atoms): 87 to 415 s each on 16 vCPUs (Intel Xeon).", "r²SCAN+rVV10 single point of a slab in our DFT code, 3 runs (60 to 124 atoms): 55 to 392 s each on 16 vCPUs (Intel Xeon)."]}